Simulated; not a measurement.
{"material": "P4₂/mnm GeO₂(110) on P-4m2 AlInP₂(100) [zincblende (110)]", "family": "junctions of semiconductors and insulators", "design": {"substrate": "AlInP2", "film": "GeO2", "fit": 1}, "method": "One abrupt interface between two stoichiometric slabs in vacuum, at 0 K, with the film strained to the substrate. Indices are on the axes of each space group's standard setting. Each crystal was relaxed beforehand in r²SCAN+rVV10 in VASP. The learned potential PET-MAD ranked its faces and endings, and with D3 chose the arrangement, and but for magnetic metals and some other magnets set the film's thinning and inner displacements and each slab's far face, which DFT holds as they are. r²SCAN+rVV10 in our DFT code (PAW, 480 eV, dipole correction) relaxed up to 6 Å on each side of the interface, and the same atoms of each slab alone, for up to three pairs of endings. The values are those of the pair with the highest work of separation less the cost of its two cuts, which is the potential's less what the bare slabs gain in DFT. Band edges are those of the unstrained bulk crystals in HSE06, plus any spin–orbit shift from r²SCAN in VASP, lined up by the atoms' potentials in each slab's middle, and followed to the interface along any field there.", "check_against_measurements": {"summary": "The valence offsets were compared with published measurements on 103 pairs, whatever face was measured, and the conduction offsets on 40, many of them derived from measured gaps. They were 0.91 and 0.93 eV off (root mean square). Half of the valence offsets were within 0.38 eV, but 19 missed by over 1 eV, and the worst by 3.9 eV. Sorted afterwards, those with a face that is said to be made neutral by a partly filled plane, or with a warning of a field, did no better than predicting no change, and those with a gap of over 6 eV were about 1.2 eV off. The work and the dipole are unchecked. About a fifth of the library was added after this comparison: most of its magnets, ordered alloys and semimetals, every crystal of over 24 atoms, and those with Pr, Nd or a noble gas.", "properties": {"valence offset": {"bar": "missed, with a mean error in a change of 0.92 eV, against a bar of 0.35 and 1.76 for predicting no change", "least_change_taken_as_resolved": "0.95 eV"}, "conduction offset": {"bar": "missed, with a mean error in a change of 0.70 eV, against a bar of 0.35 and 1.42 for predicting no change", "least_change_taken_as_resolved": "0.95 eV"}}}, "warnings": ["Under this face, AlInP₂'s ordered cell has planes with unlike shares of In and Al, where a random alloy's are alike. So its bare levels and the values belong to this ordering and ending, and needn't be the alloy's.", "AlInP₂ is a small ordered cell, which stands for a crystal whose mixed atoms are usually disordered. Its gap and band edges may differ from a random one's by a few tenths of an eV.", "Nothing tests how far the two crystals would react in time, or whether this interface could be grown. Other faces, endings or oxygen contents can give very different values."], "substrate": {"formula": "AlInP2", "space_group": "P-4m2", "lattice_lengths_A": [4.0, 4.0, 5.688], "face": "(100)", "cells_in_the_ending": 1, "outer_planes_before_relaxing": "AlP, InP at 2.0 Å", "on_the_relaxed_bare_face": "each element's outermost atom lies at a depth of 0.0 Å for P, 0.7 Å for Al and 2.1 Å for In", "hse06_gap_eV": 2.19, "r2scan_rvv10_gap_without_spin_orbit_coupling_eV": 1.84, "spin_orbit_coupling_included": true, "bare_ionisation_energy_eV": 5.95, "bare_electron_affinity_eV": 3.76}, "film": {"formula": "GeO2", "space_group": "P4_2/mnm", "lattice_lengths_A": [4.4, 4.4, 2.875], "face": "(110)", "cells_in_the_ending": 1, "outer_planes_before_relaxing": "O, Ge₂O₂ at 1.2 Å, O at 2.4 Å", "on_the_relaxed_bare_face": "each element's outermost atom lies at a depth of 0.0 Å for O and 1.1 Å for Ge", "note": "The lattice lengths are the unstrained crystal's, and the bare levels the strained film's.", "hse06_gap_eV": 3.75, "r2scan_rvv10_gap_without_spin_orbit_coupling_eV": 2.51, "spin_orbit_coupling_included": true, "bare_ionisation_energy_eV": 9.52, "bare_electron_affinity_eV": 5.77}, "fit": "4 cells of GeO₂(110) on 3 of AlInP₂(100), with [001] along [001], in 68.2 Å² and 204 atoms; the film is strained by −1.1% and −3.6% in the plane and +0.5% along its normal", "values": {"valence_offset_eV": -2.3, "conduction_offset_eV": -0.74, "work_of_separation_J_per_m2": 1.09, "shortest_distance_across_A": 1.72, "interface_dipole_eV": 1.27, "alignment": "staggered (type II), with the lower conduction edge in GeO₂ and the higher valence edge in AlInP₂"}, "standard_errors": {}, "definitions": {"valence_offset_eV": "The film's valence edge less the substrate's.", "conduction_offset_eV": "The film's conduction edge less the substrate's.", "work_of_separation_J_per_m2": "The energy to part the interface into two relaxed slabs, with the film still strained.", "shortest_distance_across_A": "The shortest distance between an atom of the substrate and one of the film.", "interface_dipole_eV": "How far joining raises the film's levels against the substrate's, from where a common vacuum level puts them."}, "search": ["the learned potential PET-MAD, with D3's dispersion, relaxed 32 placings of 2 pairs of endings, and has a work of separation of 1.09 J/m² for this one", "AlInP₂ ends, before relaxing and in one cell of its face, in AlP, InP at 2.0 Å", "GeO₂ ends, before relaxing and in one cell of its face, in O, Ge₂O₂ at 1.2 Å, O at 2.4 Å", "AlInP₂'s indices are on its ordered cell's axes, and its (100) is the (110) face of its parent zincblende"], "other_endings": ["in the same DFT with AlInP₂ ending in InP, AlP at 2.0 Å, which ranks 0.36 J/m² behind: valence offset −1.88 eV, conduction offset −0.32 eV, dipole +1.86 eV and work of separation 0.73 J/m², with a bare ionisation energy of 5.78 eV for AlInP₂ and O–P nearest across (its joined cell's furthest atom, of Ge, moved 0.77 Å)"], "bonding": "shortest distance across 1.72 Å (O–P, the film's atom first); contacts within 1.17 times their covalent radii and 0.7 Å of both atoms' shortest: O–P 1.5 per nm² at 1.72 Å, O–Al 4.4 per nm² at 1.84–2.04 Å, Ge–P 1.5 per nm² at 2.35 Å, Ge–Al 1.5 per nm² at 2.57 Å", "structure": {"cell_A": [[0.0, 5.688, 0.0], [-11.999, 0.0, 0.0], [0.0, 0.0, 51.2]], "symbols": "In P Al P In P Al P In P Al P In P Al P In P Al P In P Al P In P Al P In P Al P In P Al P In P Al P In P Al P In P Al P In P Al P In P Al P In P Al P O Ge Ge O O O O Ge Ge O O O O Ge Ge O O O O Ge Ge O O O O Ge Ge O O O O Ge Ge O O O O Ge Ge O O O O Ge Ge O O O O Ge Ge O O O O Ge Ge O O O O Ge Ge O O O O Ge Ge O O O O Ge Ge O O O O Ge Ge O O O O Ge Ge O O O O Ge Ge O O O O Ge Ge O O O O Ge Ge O O O O Ge Ge O O O O Ge Ge O O O O Ge Ge O O O O Ge Ge O O O O Ge Ge O O O O Ge Ge O O O", "substrate_atoms": 60, "positions_from_the_learned_potential_A": [[-8.01, 5.27, 7.27], [-6.0, 3.94, 6.69], [-6.0, 2.82, 8.77], [-8.0, 1.53, 8.82], [-8.0, 5.67, 10.86], [-6.0, 4.11, 10.82], [-6.0, 2.84, 12.83], [-8.0, 1.55, 12.83], [-8.0, 0.0, 14.83], [-6.0, 4.14, 14.83], [-6.0, 2.84, 16.83], [-8.0, 1.55, 16.83], [-8.0, 0.0, 18.83], [-6.0, 4.14, 18.83], [-6.0, 2.78, 20.76], [-8.02, 1.54, 20.87], [-8.02, 5.54, 22.76], [-6.0, 4.05, 22.74], [-6.0, 2.64, 24.6], [-8.14, 1.46, 24.7], [-4.01, 5.27, 7.27], [-2.0, 3.94, 6.69], [-2.0, 2.82, 8.77], [-4.0, 1.53, 8.82], [-4.0, 5.67, 10.86], [-2.0, 4.11, 10.82], [-2.0, 2.84, 12.83], [-4.0, 1.55, 12.83], [-4.0, 0.0, 14.83], [-2.0, 4.14, 14.83], [-2.0, 2.84, 16.83], [-4.0, 1.55, 16.83], [-4.0, 0.0, 18.83], [-2.0, 4.14, 18.83], [-1.97, 2.85, 20.82], [-3.98, 1.54, 20.87], [-3.98, 5.54, 22.76], [-1.88, 4.23, 22.76], [-2.11, 3.03, 24.72], [-3.86, 1.46, 24.7], [-0.01, 5.27, 7.27], [-10.0, 3.94, 6.69], [-10.0, 2.82, 8.77], [-0.0, 1.53, 8.82], [-12.0, 5.67, 10.86], [-10.0, 4.11, 10.82], [-10.0, 2.84, 12.83], [0.0, 1.55, 12.83], [0.0, 0.0, 14.83], [-10.0, 4.14, 14.83], [-10.0, 2.84, 16.83], [0.0, 1.55, 16.83], [0.0, 0.0, 18.83], [-10.0, 4.14, 18.83], [-10.03, 2.85, 20.82], [-0.0, 1.56, 20.84], [-0.0, 0.24, 22.98], [-10.12, 4.23, 22.76], [-9.89, 3.03, 24.72], [-0.0, 1.8, 25.01], [-6.01, 1.03, 44.51], [-3.0, 1.02, 43.07], [-6.0, 2.45, 43.43], [-4.12, 2.45, 43.39], [-1.88, 2.45, 43.39], [-6.0, 1.02, 42.04], [-3.0, 1.02, 41.29], [-6.0, 1.02, 40.17], [-3.0, 2.45, 40.04], [-1.19, 2.45, 40.11], [-4.82, 2.45, 40.1], [-3.0, 1.02, 38.88], [-6.0, 1.02, 38.2], [-3.0, 1.02, 36.97], [-6.0, 2.45, 36.97], [-4.17, 2.44, 36.97], [-1.83, 2.45, 36.97], [-6.0, 1.02, 35.75], [-3.0, 1.02, 35.07], [-6.0, 1.02, 33.85], [-3.0, 2.45, 33.85], [-1.17, 2.44, 33.85], [-4.83, 2.45, 33.84], [-3.0, 1.02, 32.62], [-6.0, 1.02, 31.94], [-3.0, 1.02, 30.76], [-6.01, 2.5, 30.72], [-4.16, 2.43, 30.66], [-1.83, 2.45, 30.64], [-6.01, 1.0, 29.53], [-3.01, 0.98, 28.7], [-6.0, 0.99, 27.8], [-3.05, 2.46, 27.62], [-1.18, 2.51, 27.59], [-4.86, 2.4, 27.47], [-3.04, 1.05, 26.2], [-0.01, 1.03, 44.51], [-9.0, 1.02, 43.07], [-0.0, 2.45, 43.43], [-10.12, 2.45, 43.39], [-7.88, 2.45, 43.39], [-0.0, 1.02, 42.04], [-9.0, 1.02, 41.29], [-0.0, 1.02, 40.17], [-9.0, 2.45, 40.04], [-7.19, 2.45, 40.11], [-10.82, 2.45, 40.1], [-9.0, 1.02, 38.88], [-0.01, 1.02, 38.2], [-9.0, 1.02, 36.97], [-0.0, 2.45, 36.97], [-10.17, 2.44, 36.97], [-7.83, 2.45, 36.97], [-0.0, 1.02, 35.75], [-9.0, 1.02, 35.07], [-0.0, 1.02, 33.85], [-9.0, 2.45, 33.85], [-7.17, 2.44, 33.85], [-10.83, 2.45, 33.84], [-9.0, 1.02, 32.62], [-0.01, 1.02, 31.94], [-9.01, 1.02, 30.76], [-0.01, 2.42, 30.74], [-10.18, 2.45, 30.64], [-7.85, 2.43, 30.66], [-0.01, 1.01, 29.43], [-9.0, 0.98, 28.7], [-0.0, 1.07, 27.4], [-8.96, 2.46, 27.62], [-7.15, 2.4, 27.47], [-10.82, 2.51, 27.59], [-8.97, 1.05, 26.2], [-6.01, 3.87, 44.51], [-3.0, 3.87, 43.07], [-6.0, 5.29, 43.43], [-4.12, 5.29, 43.39], [-1.88, 5.29, 43.39], [-6.0, 3.87, 42.04], [-3.0, 3.87, 41.29], [-6.0, 3.87, 40.17], [-3.0, 5.29, 40.04], [-1.19, 5.29, 40.11], [-4.82, 5.29, 40.1], [-3.0, 3.87, 38.88], [-6.0, 3.87, 38.2], [-3.0, 3.87, 36.97], [-6.0, 5.29, 36.97], [-4.17, 5.29, 36.97], [-1.83, 5.29, 36.97], [-6.0, 3.87, 35.75], [-3.0, 3.87, 35.07], [-6.0, 3.87, 33.85], [-3.0, 5.29, 33.85], [-1.17, 5.29, 33.85], [-4.83, 5.29, 33.84], [-3.0, 3.87, 32.62], [-6.0, 3.87, 31.94], [-3.02, 3.87, 30.75], [-6.0, 5.24, 30.74], [-4.16, 5.3, 30.69], [-1.83, 5.29, 30.67], [-6.0, 3.88, 29.53], [-3.03, 3.9, 28.74], [-6.0, 3.84, 26.74], [-3.03, 5.26, 27.48], [-1.16, 5.27, 27.36], [-4.86, 5.31, 27.3], [-2.92, 3.79, 26.22], [-0.01, 3.87, 44.51], [-9.0, 3.87, 43.07], [-0.0, 5.29, 43.43], [-10.12, 5.29, 43.39], [-7.88, 5.29, 43.39], [-0.0, 3.87, 42.04], [-9.0, 3.87, 41.29], [-0.0, 3.87, 40.17], [-9.0, 5.29, 40.04], [-7.19, 5.29, 40.11], [-10.82, 5.29, 40.1], [-9.0, 3.87, 38.88], [-0.01, 3.87, 38.2], [-9.0, 3.87, 36.97], [-0.0, 5.29, 36.97], [-10.17, 5.29, 36.97], [-7.83, 5.29, 36.97], [-0.0, 3.87, 35.75], [-9.0, 3.87, 35.07], [-0.0, 3.87, 33.85], [-9.0, 5.29, 33.85], [-7.17, 5.29, 33.85], [-10.83, 5.29, 33.84], [-9.0, 3.87, 32.62], [-0.01, 3.87, 31.94], [-8.99, 3.87, 30.75], [-0.01, 5.32, 30.76], [-10.18, 5.29, 30.67], [-7.85, 5.3, 30.69], [-0.01, 3.9, 29.55], [-8.97, 3.9, 28.74], [-0.0, 3.9, 27.81], [-8.98, 5.26, 27.48], [-7.15, 5.31, 27.3], [-10.84, 5.27, 27.37], [-9.08, 3.79, 26.22]], "relaxed_positions_A": [[-8.01, 5.27, 7.27], [-6.0, 3.94, 6.69], [-6.0, 2.82, 8.77], [-8.0, 1.53, 8.82], [-8.0, 5.67, 10.86], [-6.0, 4.11, 10.82], [-6.0, 2.84, 12.83], [-8.0, 1.55, 12.83], [-8.0, 0.0, 14.83], [-6.0, 4.14, 14.83], [-6.0, 2.84, 16.83], [-8.0, 1.55, 16.83], [-8.0, 0.0, 18.83], [-6.0, 4.14, 18.83], [-5.99, 2.78, 20.76], [-8.02, 1.54, 20.81], [-7.98, 5.6, 22.75], [-5.91, 4.16, 22.64], [-6.02, 2.79, 24.5], [-7.69, 1.32, 24.71], [-4.01, 5.27, 7.27], [-2.0, 3.94, 6.69], [-2.0, 2.82, 8.77], [-4.0, 1.53, 8.82], [-4.0, 5.67, 10.86], [-2.0, 4.11, 10.82], [-2.0, 2.84, 12.83], [-4.0, 1.55, 12.83], [-4.0, 0.0, 14.83], [-2.0, 4.14, 14.83], [-2.0, 2.84, 16.83], [-4.0, 1.55, 16.83], [-4.0, 0.0, 18.83], [-2.0, 4.14, 18.83], [-1.92, 2.85, 20.84], [-3.94, 1.58, 20.82], [-3.94, 5.65, 22.73], [-1.9, 4.23, 22.81], [-2.26, 3.12, 24.82], [-3.94, 1.54, 24.71], [-0.01, 5.27, 7.27], [-10.0, 3.94, 6.69], [-10.0, 2.82, 8.77], [-0.0, 1.53, 8.82], [-12.0, 5.67, 10.86], [-10.0, 4.11, 10.82], [-10.0, 2.84, 12.83], [0.0, 1.55, 12.83], [0.0, 0.0, 14.83], [-10.0, 4.14, 14.83], [-10.0, 2.84, 16.83], [0.0, 1.55, 16.83], [0.0, 0.0, 18.83], [-10.0, 4.14, 18.83], [-10.0, 2.89, 20.89], [0.05, 1.51, 20.9], [0.12, 0.06, 23.02], [-9.97, 4.04, 23.0], [-9.7, 2.53, 25.05], [-0.15, 1.8, 24.99], [-6.41, 1.04, 44.63], [-3.41, 1.04, 43.19], [-6.41, 2.46, 43.55], [-4.53, 2.46, 43.51], [-2.29, 2.46, 43.51], [-6.41, 1.04, 42.16], [-3.41, 1.04, 41.41], [-6.41, 1.04, 40.29], [-3.41, 2.46, 40.16], [-1.59, 2.46, 40.22], [-5.23, 2.46, 40.22], [-3.41, 1.04, 38.99], [-6.41, 1.04, 38.32], [-3.41, 1.04, 37.09], [-6.41, 2.46, 37.09], [-4.58, 2.46, 37.09], [-2.24, 2.46, 37.09], [-6.41, 1.04, 35.87], [-3.41, 1.04, 35.19], [-6.41, 1.04, 33.96], [-3.41, 2.46, 33.97], [-1.58, 2.46, 33.97], [-5.24, 2.46, 33.96], [-3.41, 1.04, 32.74], [-6.41, 1.04, 32.06], [-3.41, 1.03, 30.83], [-6.42, 2.5, 30.81], [-4.57, 2.44, 30.78], [-2.25, 2.46, 30.78], [-6.4, 1.02, 29.61], [-3.44, 1.0, 28.78], [-6.44, 1.03, 27.82], [-3.45, 2.47, 27.67], [-1.59, 2.49, 27.58], [-5.26, 2.41, 27.46], [-3.39, 1.06, 26.27], [-0.41, 1.04, 44.63], [-9.41, 1.04, 43.19], [-0.41, 2.46, 43.55], [-10.53, 2.46, 43.51], [-8.29, 2.46, 43.51], [-0.41, 1.04, 42.16], [-9.41, 1.04, 41.41], [-0.41, 1.04, 40.29], [-9.41, 2.46, 40.16], [-7.59, 2.46, 40.22], [-11.22, 2.46, 40.22], [-9.41, 1.04, 38.99], [-0.41, 1.04, 38.32], [-9.41, 1.04, 37.09], [-0.41, 2.46, 37.09], [-10.58, 2.46, 37.09], [-8.24, 2.46, 37.09], [-0.41, 1.04, 35.87], [-9.41, 1.04, 35.19], [-0.41, 1.04, 33.96], [-9.41, 2.46, 33.97], [-7.58, 2.46, 33.97], [-11.24, 2.46, 33.96], [-9.41, 1.04, 32.74], [-0.41, 1.04, 32.06], [-9.42, 1.03, 30.84], [-0.41, 2.42, 30.83], [-10.58, 2.47, 30.81], [-8.25, 2.45, 30.81], [-0.43, 1.02, 29.61], [-9.38, 0.98, 28.94], [-0.33, 1.08, 27.22], [-9.4, 2.45, 27.82], [-7.56, 2.46, 27.64], [-11.29, 2.52, 27.79], [-9.67, 1.14, 26.54], [-6.41, 3.88, 44.63], [-3.41, 3.88, 43.19], [-6.41, 5.3, 43.55], [-4.53, 5.3, 43.51], [-2.29, 5.3, 43.51], [-6.41, 3.88, 42.16], [-3.41, 3.88, 41.41], [-6.41, 3.88, 40.29], [-3.41, 5.3, 40.16], [-1.59, 5.3, 40.22], [-5.23, 5.3, 40.22], [-3.41, 3.88, 38.99], [-6.41, 3.88, 38.32], [-3.41, 3.88, 37.09], [-6.41, 5.3, 37.09], [-4.58, 5.3, 37.09], [-2.24, 5.31, 37.09], [-6.41, 3.88, 35.87], [-3.41, 3.88, 35.19], [-6.41, 3.88, 33.96], [-3.41, 5.3, 33.97], [-1.58, 5.3, 33.97], [-5.24, 5.31, 33.96], [-3.41, 3.88, 32.74], [-6.41, 3.88, 32.06], [-3.43, 3.88, 30.83], [-6.42, 5.26, 30.82], [-4.57, 5.31, 30.81], [-2.26, 5.3, 30.81], [-6.41, 3.89, 29.64], [-3.42, 3.91, 28.81], [-6.48, 3.87, 26.78], [-3.44, 5.27, 27.54], [-1.57, 5.31, 27.45], [-5.27, 5.32, 27.37], [-3.28, 3.84, 26.26], [-0.41, 3.88, 44.63], [-9.41, 3.88, 43.19], [-0.41, 5.3, 43.55], [-10.53, 5.3, 43.51], [-8.29, 5.3, 43.51], [-0.41, 3.88, 42.16], [-9.41, 3.88, 41.41], [-0.41, 3.88, 40.29], [-9.41, 5.3, 40.16], [-7.59, 5.3, 40.22], [-11.22, 5.3, 40.22], [-9.41, 3.88, 38.99], [-0.41, 3.88, 38.32], [-9.41, 3.88, 37.09], [-0.41, 5.3, 37.09], [-10.58, 5.3, 37.09], [-8.24, 5.31, 37.09], [-0.41, 3.88, 35.87], [-9.41, 3.88, 35.19], [-0.41, 3.88, 33.96], [-9.41, 5.3, 33.97], [-7.58, 5.3, 33.97], [-11.24, 5.31, 33.96], [-9.41, 3.88, 32.74], [-0.41, 3.88, 32.06], [-9.4, 3.89, 30.84], [-0.41, 5.34, 30.85], [-10.59, 5.29, 30.84], [-8.25, 5.31, 30.86], [-0.47, 3.91, 29.68], [-9.41, 3.94, 28.9], [-0.46, 3.9, 27.94], [-9.42, 5.3, 27.57], [-7.59, 5.29, 27.49], [-11.28, 5.24, 27.53], [-9.43, 3.75, 26.4]], "largest_force_eV_per_A": 0.134}, "run_times": ["structure search with the learned potential PET-MAD and D3 (204 atoms): 521 s on 16 vCPUs (Intel Xeon).", "r²SCAN+rVV10 potentials and edges of a bulk crystal in our DFT code, 2 runs (4 to 6 atoms): 4 to 5 s each on 16 vCPUs (AMD EPYC).", "HSE06 band edges of a bulk crystal in our DFT code, 2 runs (4 to 6 atoms): 5 to 7 s each on 16 vCPUs (AMD EPYC).", "r²SCAN+rVV10 relaxation of a slab in our DFT code, 8 runs (60 to 204 atoms): 64 to 2,991 s each on 16 vCPUs (AMD EPYC, Intel Xeon).", "r²SCAN+rVV10 single point of a slab in our DFT code, 5 runs (60 to 204 atoms): 24 to 241 s each on 16 vCPUs (AMD EPYC, Intel Xeon)."]}